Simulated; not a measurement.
{"material": "Pnma BaH₂(001) on P-3m1 Pd₃P₂S₈(0001)", "family": "junctions of semiconductors and insulators", "design": {"substrate": "Pd3P2S8", "film": "BaH2", "fit": 1}, "method": "One abrupt interface between two stoichiometric slabs in vacuum, at 0 K, with the film strained to the substrate. Indices are on the axes of each space group's standard setting. Each crystal was relaxed beforehand in r²SCAN+rVV10 in VASP. The learned potential PET-MAD ranked its faces and endings, and with D3 chose the arrangement, and but for magnetic metals and some other magnets set the film's thinning and inner displacements and each slab's far face, which DFT holds as they are. r²SCAN+rVV10 in our DFT code (PAW, 480 eV, dipole correction) relaxed up to 6 Å on each side of the interface, and the same atoms of each slab alone, for up to three pairs of endings. The values are those of the pair with the highest work of separation less the cost of its two cuts, which is the potential's less what the bare slabs gain in DFT. Band edges are those of the unstrained bulk crystals in HSE06, plus any spin–orbit shift from r²SCAN in VASP, lined up by the atoms' potentials in each slab's middle, and followed to the interface along any field there.", "check_against_measurements": {"summary": "The valence offsets were compared with published measurements on 103 pairs, whatever face was measured, and the conduction offsets on 40, many of them derived from measured gaps. They were 0.91 and 0.93 eV off (root mean square). Half of the valence offsets were within 0.38 eV, but 19 missed by over 1 eV, and the worst by 3.9 eV. Sorted afterwards, those with a face that is said to be made neutral by a partly filled plane, or with a warning of a field, did no better than predicting no change, and those with a gap of over 6 eV were about 1.2 eV off. The work and the dipole are unchecked. About a fifth of the library was added after this comparison: most of its magnets, ordered alloys and semimetals, every crystal of over 24 atoms, and those with Pr, Nd or a noble gas.", "properties": {"valence offset": {"bar": "missed, with a mean error in a change of 0.92 eV, against a bar of 0.35 and 1.76 for predicting no change", "least_change_taken_as_resolved": "0.95 eV"}, "conduction offset": {"bar": "missed, with a mean error in a change of 0.70 eV, against a bar of 0.35 and 1.42 for predicting no change", "least_change_taken_as_resolved": "0.95 eV"}}}, "warnings": ["Nothing tests how far the two crystals would react in time, or whether this interface could be grown. Other faces, endings or oxygen contents can give very different values."], "caution": "Some of these results are doubtful; see the notes after them.", "substrate": {"formula": "Pd3P2S8", "space_group": "P-3m1", "lattice_lengths_A": [6.863, 6.863, 7.261], "face": "(0001)", "cells_in_the_ending": 1, "outer_planes_before_relaxing": "S, P at 1.9 Å, S₃ at 3.0 Å", "on_the_relaxed_bare_face": "each element's outermost atom lies at a depth of 0.0 Å for S, 1.9 Å for P and 4.3 Å for Pd", "hse06_gap_eV": 2.52, "r2scan_rvv10_gap_without_spin_orbit_coupling_eV": 1.69, "spin_orbit_coupling_included": true, "bare_ionisation_energy_eV": 7.01, "bare_electron_affinity_eV": 4.49}, "film": {"formula": "BaH2", "space_group": "Pnma", "lattice_lengths_A": [6.746, 4.127, 7.827], "face": "(001)", "cells_in_the_ending": 1, "outer_planes_before_relaxing": "H, Ba at 0.5 Å, H at 0.9 Å, H at 2.0 Å", "on_the_relaxed_bare_face": "each element's outermost atom lies at a depth of 0.0 Å for H and 0.2 Å for Ba", "note": "The lattice lengths are the unstrained crystal's, and the bare levels the strained film's.", "hse06_gap_eV": 3.88, "r2scan_rvv10_gap_without_spin_orbit_coupling_eV": 3.29, "spin_orbit_coupling_included": true, "bare_ionisation_energy_eV": 4.35, "bare_electron_affinity_eV": 0.47}, "fit": "3 cells of BaH₂(001) on 2 of Pd₃P₂S₈(0001), with [100] along [11-20], in 81.6 Å² and 168 atoms; the film is strained by +1.7% and −4.0% in the plane and +0.8% along its normal", "values": {"valence_offset_eV": 1.77, "conduction_offset_eV": 3.13, "work_of_separation_J_per_m2": 0.19, "shortest_distance_across_A": 2.36, "interface_dipole_eV": -0.89, "alignment": "staggered (type II), with the lower conduction edge in Pd₃P₂S₈ and the higher valence edge in BaH₂"}, "standard_errors": {"valence_offset_eV": 0.2, "conduction_offset_eV": 0.2, "interface_dipole_eV": 0.2}, "definitions": {"valence_offset_eV": "The film's valence edge less the substrate's.", "conduction_offset_eV": "The film's conduction edge less the substrate's.", "work_of_separation_J_per_m2": "The energy to part the interface into two relaxed slabs, with the film still strained.", "shortest_distance_across_A": "The shortest distance between an atom of the substrate and one of the film.", "interface_dipole_eV": "How far joining raises the film's levels against the substrate's, from where a common vacuum level puts them.", "standard_errors": "Rough allowances for tied endings, a field in a slab, charge in r²SCAN's bands or a semimetal's gap on the k-mesh. They aren't statistical, and leave out the method's own error."}, "search": ["the learned potential PET-MAD, with D3's dispersion, relaxed 32 placings, and has a work of separation of 0.49 J/m² for this one", "Pd₃P₂S₈ ends, before relaxing and in one cell of its face, in S, P at 1.9 Å, S₃ at 3.0 Å", "BaH₂ ends, before relaxing and in one cell of its face, in H, Ba at 0.5 Å, H at 0.9 Å, H at 2.0 Å"], "other_endings": [], "bonding": "shortest distance across 2.36 Å (H–S, the film's atom first); contacts within 1.17 times their covalent radii and 0.7 Å of both atoms' shortest: none", "structure": {"cell_A": [[6.863, 0.0, 0.0], [0.0, 11.887, 0.0], [0.0, 0.0, 56.0]], "symbols": "S P S S S Pd Pd Pd S S S P S S P S S S Pd Pd Pd S S S P S S P S S S Pd Pd Pd S S S P S S P S S S Pd Pd Pd S S S P S S P S S S Pd Pd Pd S S S P S S P S S S Pd Pd Pd S S S P S H Ba H H Ba H H Ba H H Ba H H Ba H H Ba H H Ba H H Ba H H Ba H H Ba H H Ba H H Ba H H Ba H H Ba H H Ba H H Ba H H Ba H H Ba H H Ba H H Ba H H Ba H H Ba H H Ba H H Ba H H Ba H H Ba H H Ba H H Ba H H Ba H H Ba H", "substrate_atoms": 78, "positions_from_the_learned_potential_A": [[3.43, 1.98, 6.58], [3.43, 1.99, 8.47], [3.43, 3.82, 9.54], [1.84, 1.07, 9.54], [5.02, 1.07, 9.54], [5.15, 2.98, 10.9], [1.71, 2.98, 10.89], [6.86, 5.94, 10.9], [0.0, 2.13, 12.25], [1.58, 4.88, 12.25], [5.28, 4.88, 12.25], [-0.0, 3.96, 13.31], [3.43, 1.98, 13.83], [-0.0, 3.96, 15.22], [3.43, 1.98, 15.74], [3.43, 3.81, 16.79], [1.85, 1.07, 16.79], [5.02, 1.07, 16.79], [5.15, 2.97, 18.16], [1.72, 2.97, 18.16], [-0.0, 5.94, 18.16], [-0.0, 2.13, 19.52], [1.59, 4.88, 19.52], [5.28, 4.88, 19.52], [-0.0, 3.96, 20.57], [3.43, 1.98, 21.09], [-0.0, 3.96, 22.48], [3.43, 1.98, 23.0], [3.42, 3.81, 24.08], [1.85, 1.07, 24.11], [5.0, 1.05, 24.09], [5.12, 2.95, 25.42], [1.73, 2.98, 25.45], [0.0, 5.97, 25.42], [6.85, 2.12, 26.81], [1.59, 4.91, 26.83], [5.23, 4.91, 26.73], [6.81, 4.0, 27.73], [6.63, 4.08, 29.69], [6.86, 7.92, 6.58], [0.0, 7.93, 8.47], [0.0, 9.76, 9.54], [5.27, 7.01, 9.54], [1.59, 7.01, 9.54], [1.72, 8.92, 10.9], [5.14, 8.92, 10.89], [3.43, 0.0, 10.9], [3.43, 8.07, 12.25], [5.02, 10.82, 12.25], [1.84, 10.82, 12.25], [3.43, 9.91, 13.31], [-0.0, 7.92, 13.83], [3.43, 9.91, 15.22], [-0.0, 7.92, 15.74], [6.86, 9.76, 16.79], [5.28, 7.01, 16.79], [1.59, 7.01, 16.79], [1.72, 8.92, 18.16], [5.15, 8.92, 18.16], [3.43, 0.0, 18.16], [3.43, 8.07, 19.52], [5.02, 10.82, 19.52], [1.85, 10.82, 19.52], [3.43, 9.91, 20.57], [-0.0, 7.92, 21.09], [3.43, 9.91, 22.48], [-0.0, 7.92, 23.0], [0.01, 9.75, 24.09], [5.28, 7.0, 24.06], [1.59, 7.02, 24.08], [1.71, 8.91, 25.45], [5.16, 8.9, 25.42], [3.42, 0.0, 25.46], [3.44, 8.03, 26.78], [5.04, 10.81, 26.79], [1.85, 10.8, 26.87], [3.48, 9.85, 27.8], [3.62, 9.79, 29.75], [6.1, 2.25, 49.42], [4.56, 4.23, 49.29], [2.0, 4.23, 49.06], [3.78, 2.25, 47.87], [1.17, 2.25, 47.56], [5.97, 4.23, 47.02], [2.59, 4.23, 45.89], [4.62, 2.25, 45.43], [0.37, 2.26, 45.07], [5.31, 4.23, 43.96], [1.06, 4.24, 43.59], [3.08, 2.25, 43.11], [6.51, 2.25, 41.98], [4.49, 4.24, 41.5], [1.89, 4.23, 41.13], [3.8, 2.26, 40.01], [1.19, 2.25, 39.64], [6.03, 4.24, 39.17], [2.6, 4.24, 38.03], [4.62, 2.25, 37.56], [0.37, 2.26, 37.19], [5.3, 4.24, 36.14], [1.03, 4.25, 35.65], [3.05, 2.26, 35.33], [6.56, 2.22, 34.25], [4.49, 4.24, 33.64], [1.98, 4.27, 33.3], [3.68, 2.26, 32.2], [1.11, 2.27, 31.9], [6.57, 4.24, 32.27], [6.1, 6.21, 49.42], [4.56, 8.19, 49.29], [2.0, 8.2, 49.06], [3.78, 6.21, 47.87], [1.17, 6.21, 47.56], [5.97, 8.19, 47.02], [2.59, 8.19, 45.89], [4.62, 6.21, 45.43], [0.37, 6.22, 45.07], [5.31, 8.19, 43.96], [1.06, 8.2, 43.59], [3.08, 6.21, 43.11], [6.51, 6.21, 41.98], [4.49, 8.2, 41.5], [1.89, 8.19, 41.13], [3.8, 6.22, 40.01], [1.19, 6.22, 39.64], [6.03, 8.21, 39.17], [2.6, 8.2, 38.03], [4.62, 6.22, 37.56], [0.37, 6.23, 37.19], [5.3, 8.2, 36.11], [1.05, 8.21, 35.65], [3.07, 6.22, 35.35], [6.57, 6.25, 34.21], [4.5, 8.18, 33.55], [1.91, 8.19, 33.23], [3.68, 6.18, 32.16], [1.12, 6.18, 31.75], [6.45, 8.18, 31.8], [6.1, 10.17, 49.42], [4.56, 0.27, 49.29], [2.0, 0.27, 49.06], [3.78, 10.17, 47.87], [1.17, 10.18, 47.56], [5.97, 0.27, 47.02], [2.59, 0.27, 45.89], [4.62, 10.18, 45.43], [0.37, 10.18, 45.07], [5.31, 0.27, 43.96], [1.06, 0.28, 43.59], [3.08, 10.17, 43.11], [6.51, 10.17, 41.98], [4.49, 0.27, 41.5], [1.89, 0.27, 41.13], [3.8, 10.18, 40.01], [1.19, 10.18, 39.64], [6.03, 0.28, 39.17], [2.6, 0.28, 38.03], [4.62, 10.18, 37.56], [0.37, 10.19, 37.19], [5.3, 0.28, 36.13], [1.04, 0.26, 35.68], [3.05, 10.18, 35.39], [6.54, 10.17, 34.2], [4.49, 0.27, 33.61], [1.91, 0.23, 33.28], [3.58, 10.18, 32.41], [1.13, 10.18, 31.72], [6.43, 0.26, 31.84]], "relaxed_positions_A": [[3.43, 1.98, 6.58], [3.43, 1.99, 8.47], [3.43, 3.82, 9.54], [1.84, 1.07, 9.54], [5.02, 1.07, 9.54], [5.15, 2.98, 10.9], [1.71, 2.98, 10.89], [6.86, 5.94, 10.9], [0.0, 2.13, 12.25], [1.58, 4.88, 12.25], [5.28, 4.88, 12.25], [0.0, 3.96, 13.31], [3.43, 1.98, 13.83], [0.0, 3.96, 15.22], [3.43, 1.98, 15.74], [3.43, 3.81, 16.79], [1.85, 1.07, 16.79], [5.02, 1.07, 16.79], [5.15, 2.97, 18.16], [1.72, 2.97, 18.16], [0.0, 5.94, 18.16], [0.0, 2.13, 19.52], [1.59, 4.88, 19.52], [5.28, 4.88, 19.52], [0.0, 3.96, 20.57], [3.43, 1.98, 21.09], [0.0, 3.96, 22.48], [3.43, 1.98, 23.0], [3.42, 3.81, 24.06], [1.84, 1.07, 24.08], [5.02, 1.06, 24.06], [5.14, 2.97, 25.4], [1.71, 2.98, 25.43], [-0.0, 5.95, 25.4], [6.85, 2.14, 26.79], [1.57, 4.9, 26.79], [5.24, 4.9, 26.73], [6.81, 4.0, 27.83], [6.61, 4.08, 29.76], [6.86, 7.92, 6.58], [0.0, 7.93, 8.47], [0.0, 9.76, 9.54], [5.27, 7.01, 9.54], [1.59, 7.01, 9.54], [1.72, 8.92, 10.9], [5.14, 8.92, 10.89], [3.43, 0.0, 10.9], [3.43, 8.07, 12.25], [5.02, 10.82, 12.25], [1.84, 10.82, 12.25], [3.43, 9.91, 13.31], [0.0, 7.92, 13.83], [3.43, 9.91, 15.22], [0.0, 7.92, 15.74], [6.86, 9.76, 16.79], [5.28, 7.01, 16.79], [1.59, 7.01, 16.79], [1.72, 8.92, 18.16], [5.15, 8.92, 18.16], [3.43, 0.0, 18.16], [3.43, 8.07, 19.52], [5.02, 10.82, 19.52], [1.85, 10.82, 19.52], [3.43, 9.91, 20.57], [0.0, 7.92, 21.09], [3.43, 9.91, 22.48], [0.0, 7.92, 23.0], [0.01, 9.76, 24.06], [5.27, 7.01, 24.04], [1.59, 7.02, 24.06], [1.72, 8.92, 25.43], [5.15, 8.91, 25.41], [3.43, -0.0, 25.42], [3.44, 8.07, 26.77], [5.03, 10.82, 26.77], [1.86, 10.82, 26.81], [3.47, 9.9, 27.87], [3.61, 9.92, 29.79], [6.11, 2.23, 49.56], [4.57, 4.22, 49.42], [2.02, 4.22, 49.2], [3.79, 2.24, 48.01], [1.18, 2.24, 47.7], [5.99, 4.22, 47.15], [2.6, 4.22, 46.03], [4.63, 2.24, 45.57], [0.38, 2.24, 45.2], [5.33, 4.22, 44.1], [1.07, 4.23, 43.73], [3.09, 2.24, 43.25], [6.53, 2.24, 42.12], [4.5, 4.22, 41.64], [1.9, 4.22, 41.27], [3.81, 2.25, 40.15], [1.21, 2.24, 39.78], [6.05, 4.23, 39.31], [2.61, 4.23, 38.17], [4.64, 2.24, 37.7], [0.38, 2.25, 37.33], [5.31, 4.23, 36.2], [1.06, 4.23, 35.83], [3.07, 2.25, 35.32], [6.56, 2.23, 34.3], [4.5, 4.23, 33.75], [1.92, 4.25, 33.4], [3.73, 2.26, 32.18], [1.16, 2.24, 32.04], [6.47, 4.22, 32.11], [6.11, 6.2, 49.56], [4.57, 8.18, 49.42], [2.02, 8.18, 49.2], [3.79, 6.2, 48.01], [1.18, 6.2, 47.7], [5.99, 8.18, 47.15], [2.6, 8.18, 46.03], [4.63, 6.2, 45.57], [0.38, 6.2, 45.2], [5.33, 8.18, 44.1], [1.07, 8.19, 43.73], [3.09, 6.2, 43.25], [6.53, 6.2, 42.12], [4.5, 8.19, 41.64], [1.9, 8.18, 41.27], [3.81, 6.21, 40.15], [1.21, 6.2, 39.78], [6.05, 8.19, 39.31], [2.61, 8.19, 38.17], [4.64, 6.2, 37.7], [0.38, 6.21, 37.33], [5.31, 8.18, 36.18], [1.07, 8.19, 35.83], [3.08, 6.21, 35.34], [6.56, 6.22, 34.26], [4.52, 8.17, 33.69], [1.9, 8.19, 33.36], [3.72, 6.18, 32.15], [1.14, 6.2, 31.97], [6.4, 8.19, 31.79], [6.11, 10.16, 49.56], [4.57, 0.25, 49.42], [2.02, 0.26, 49.2], [3.79, 10.16, 48.01], [1.18, 10.16, 47.7], [5.99, 0.26, 47.15], [2.6, 0.26, 46.03], [4.63, 10.16, 45.57], [0.38, 10.17, 45.2], [5.33, 0.26, 44.1], [1.07, 0.26, 43.73], [3.09, 10.16, 43.25], [6.53, 10.16, 42.12], [4.5, 0.26, 41.64], [1.9, 0.26, 41.27], [3.81, 10.17, 40.15], [1.21, 10.17, 39.78], [6.05, 0.27, 39.31], [2.61, 0.27, 38.17], [4.64, 10.17, 37.7], [0.38, 10.18, 37.33], [5.31, 0.26, 36.19], [1.07, 0.26, 35.84], [3.08, 10.17, 35.35], [6.54, 10.16, 34.26], [4.53, 0.27, 33.7], [1.91, 0.23, 33.39], [3.68, 10.17, 32.25], [1.1, 10.17, 31.96], [6.4, 0.27, 31.82]], "largest_force_eV_per_A": 0.036}, "notes_on_the_results": {"warnings": ["In r²SCAN's narrower gaps the two crystals' bands overlap, so charge that passes between them may make the offsets too small."]}, "run_times": ["structure search with the learned potential PET-MAD and D3 (168 atoms): 245 s on 16 vCPUs (AMD EPYC).", "r²SCAN+rVV10 potentials and edges of a bulk crystal in our DFT code, 2 runs (12 to 13 atoms): 6 to 12 s each on 16 vCPUs (AMD EPYC, Intel Xeon).", "HSE06 band edges of a bulk crystal in our DFT code, 2 runs (12 to 13 atoms): 12 to 14 s each on 16 vCPUs (AMD EPYC, Intel Xeon).", "r²SCAN+rVV10 relaxation of a slab in our DFT code, 3 runs (78 to 168 atoms): 40 to 679 s each on 16 vCPUs (AMD EPYC, Intel Xeon).", "r²SCAN+rVV10 single point of a slab in our DFT code, 3 runs (78 to 168 atoms): 33 to 169 s each on 16 vCPUs (Intel Xeon)."]}